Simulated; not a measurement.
{"series": "Thermal ALD on Ti₅Si₃(0001) from Ti(CH3)Cl3", "what_changes": "the co-reactant", "about": "These values are gathered from the members' own records, and the series may have further members that aren't given here. A pair of members is compared in the methods that have both. The methods disagree on it if two put it in opposite orders, each by more than any stated margin, and it's otherwise too close to tell if one is within that margin. Signs are counted likewise. A percentage is null where the mean size is within the margin. Agreement between methods doesn't show that they're right.", "quantities": [{"quantity": "the lowest temperature at which the film grows, limited or not, in K", "methods_and_checks": ["Our own mean-field simulations of thermal ALD on one face of the film, every 25 °C from 50 to 650 °C, with rate constants from plane-wave DFT: rev-vdW-DF2's structures and vibrations, and each functional's single points. Doses are 10 Pa of the precursor for 2 s and 100 Pa of each co-reactant for 10 s. optB88-vdW is close kin to rev-vdW-DF2, and RPBE has no dispersion, which can give a molecule a false barrier to landing. The model has only the film's own surface and buries free carbon only where a quantity says so, so it can miss the decomposition that ends a real window. It assumes that by-products never return, so that an uphill cycle can run, that a dose of Si or B limits itself, and that just one layer of a compound film can react in a cycle, and mixes freely. It also assumes that H and a co-reactant's own species don't crowd the precursor's, though in DFT's layers they do. Many windows rest on that, so a note gives rev-vdW-DF2's value with shared crowding where it differs. Each cycle has its own list of steps, whose choice can change a carbon-bearing precursor's growth hundreds of times, and decide whether there is any. A full layer can jam, since a step's products need their whole size in it, which can give a false lack of growth. Growth can be very sensitive to those sizes: making one residue 7% smaller cut one cycle's a hundredfold, and giving fragments that differ only in H their own sizes, in place of one, moved some onsets by over 200 K, in several functionals alike. Growth counts as the film's where it's near its composition, the precursor doesn't go on depositing with its residues, and no one foreign solid stays favoured, with over one atom a nm² of its foreign elements on the face, through all the doses (in unlimited growth, the precursor's) of the last cycle, or of most of the last ones where they swing. One usually is after some dose, so a real film may be impure. Growth doesn't count as self-limited where a longer dose of the precursor, or of a co-reactant with Al or Zn, was found to raise the deposit steeply, to several layers. All four functionals put every checked deposition from a halide, a carbonyl or RuO4 too far uphill, by about half of its enthalpy's mean size, so a lack of growth, or etching, may be false even where they agree. This model missed our pass mark against published processes (70% of each outcome right, and temperatures within 50 K, better than guessing their median and 75% in order). So did an earlier version, whose cases guided its changes. It ran at its own doses, on flat faces, and is fitted to no case, but wasn't built blind to any. Growth counted, self-limited or not, at any temperature that the paper tried, unless one foreign solid stayed favoured. The figures are rev-vdW-DF2's. Its new cases are too few for a pass. Of 6 processes that grew the metal, it grew it in 3, but all of those are just old cases with one more dose. In 6 that grew an oxide or a nitride, it grew no metal, but nothing else either. For 7 precursors, its temperatures of decomposition were a mean 219 K from the published ones (42% of the absolute temperature; +162 K with its sign), or 120 K (23%; +40 K) if their carbon can become graphite, against 85 K for guessing their median. Many of the published ones are only upper bounds, and one is disputed. On the old cases, which are no test of the changes, it grew the metal in 19 of the 24 that did (RPBE in 4, and rev-vdW-DF2 in 2 if every adsorbate crowds every other), and wrongly in 3 of the 11 that didn't. It was off by 78 K (16%; +58 K) in 18 lowest reported temperatures of growth, against 47 K for guessing, and by 267 K (50%; +255 K) in 8 of decomposition, or 126 K (24%; +37 K) with graphite, against 86 K. Temperatures outside 50 to 650 °C count as those ends, and without graphite 9 of the 15 precursors didn't decompose below 650 °C. Most of the processes that grew the metal burn the ligands of Ru, Rh or Ir, and none confirms the model's growth from a chloride, or of a silicide or an aluminide. The model also missed our pass mark on published processes for Co, Cu, Ni, Pt, W and four nitrides, with no silicide or aluminide among them. They were listed beforehand, but the model was then changed after runs on closely related cycles, and a few weren't calculated. In rev-vdW-DF2 it grew the metal in 13 of 15 that did (7 if every adsorbate crowds every other, and 4 in RPBE), though two of those were only a Cu precursor's own decomposition. The count stayed at 13 until more of nitrogen's steps were added, which made it 14, but that came after these results had been seen, so the gain is no test. It grew the metal in just 2 of 12 more that had been set aside as poorer tests. It grew a conducting nitride in 2 of 10 that did, and only from 450 °C. Of 28 that gave an oxide, another nitride or nothing, it wrongly grew the conductor in 11 (4 with that crowding), and nothing in 14. With O₂ or O₃ as the only co-reactant, all 12 processes of Co, Cu, Ni and W really gave oxides, but it gave the metal in 7. It was off by a mean 122 K (23% of the absolute temperature; +89 K with its sign) in 11 lowest reported temperatures of growth, most of all on the nitrides, against 79 K for guessing their median. In 11 temperatures of decomposition, many only bounds and none on Cu or Ni, it was off by 264 K (51%; +264 K), or 135 K (26%; +84 K) with graphite, against 66 K. Those figures count as 650 °C the 2 that didn't grow below that, and the 7 that didn't decompose (1 with graphite)."], "members": [{"member": "Si2Cl6 and then H2", "note": "None up to 923 K in rev-vdW-DF2, r²SCAN+rVV10, optB88-vdW and RPBE. Any metal from the precursor by itself grows at this compound face's rates, though it would soon cover the face, so such growth may be false. The precursor's carbon has no sink in the model's main runs, so any that stays shuts the face, and limits the growth by assumption. A lack of deposition by the precursor alone, or a window's upper end, is therefore no sign that it's stable. In the other limit, if its carbon can also become graphite with no barrier, which may be too easy, the precursor alone first goes on depositing at 425 °C in rev-vdW-DF2. Only bare C atoms and chains become graphite, so any other fragments can jam the face, and delay that by over 100 K. TiCl3 leaves as fast as its vapour pressure in the model allows at 200 °C in r²SCAN+rVV10. That rate is an upper bound, and the pressure can be several powers of ten off, so any etching, onset or end of growth there is unsure. Up to 400 °C the film is etched as TiCl3 in only some functionals (375 to 400 °C in rev-vdW-DF2; 375 to 400 °C in optB88-vdW), so that may be their error. Up to 400 °C the film is etched as TiCl4 in only some functionals (350 °C in optB88-vdW), so that may be their error. Near or below the simulated amounts of C*, DFT's layers rebuild the face or react, so their saturation is unsure, and a real face may go on reacting."}, {"member": "Si2H6", "note": "None up to 923 K in rev-vdW-DF2, r²SCAN+rVV10, optB88-vdW and RPBE. Any metal from the precursor by itself grows at this compound face's rates, though it would soon cover the face, so such growth may be false. The precursor's carbon has no sink in the model's main runs, so any that stays shuts the face, and limits the growth by assumption. A lack of deposition by the precursor alone, or a window's upper end, is therefore no sign that it's stable. In the other limit, if its carbon can also become graphite with no barrier, which may be too easy, the precursor alone first goes on depositing at 425 °C in rev-vdW-DF2. Only bare C atoms and chains become graphite, so any other fragments can jam the face, and delay that by over 100 K. TiCl3 leaves as fast as its vapour pressure in the model allows at 200 °C in r²SCAN+rVV10. That rate is an upper bound, and the pressure can be several powers of ten off, so any etching, onset or end of growth there is unsure. Near or below the simulated amounts of C*, DFT's layers rebuild the face or react, so their saturation is unsure, and a real face may go on reacting."}, {"member": "Si3H8", "note": "None up to 923 K in rev-vdW-DF2, r²SCAN+rVV10, optB88-vdW and RPBE. Any metal from the precursor by itself grows at this compound face's rates, though it would soon cover the face, so such growth may be false. The precursor's carbon has no sink in the model's main runs, so any that stays shuts the face, and limits the growth by assumption. A lack of deposition by the precursor alone, or a window's upper end, is therefore no sign that it's stable. In the other limit, if its carbon can also become graphite with no barrier, which may be too easy, the precursor alone first goes on depositing at 425 °C in rev-vdW-DF2. Only bare C atoms and chains become graphite, so any other fragments can jam the face, and delay that by over 100 K. TiCl3 leaves as fast as its vapour pressure in the model allows at 200 °C in r²SCAN+rVV10. That rate is an upper bound, and the pressure can be several powers of ten off, so any etching, onset or end of growth there is unsure. Near or below the simulated amounts of C*, DFT's layers rebuild the face or react, so their saturation is unsure, and a real face may go on reacting."}, {"member": "SiCl4 and then H2", "note": "None up to 923 K in rev-vdW-DF2, r²SCAN+rVV10, optB88-vdW and RPBE. Any metal from the precursor by itself grows at this compound face's rates, though it would soon cover the face, so such growth may be false. The precursor's carbon has no sink in the model's main runs, so any that stays shuts the face, and limits the growth by assumption. A lack of deposition by the precursor alone, or a window's upper end, is therefore no sign that it's stable. In the other limit, if its carbon can also become graphite with no barrier, which may be too easy, the precursor alone first goes on depositing at 425 °C in rev-vdW-DF2. Only bare C atoms and chains become graphite, so any other fragments can jam the face, and delay that by over 100 K. TiCl3 leaves as fast as its vapour pressure in the model allows at 200 °C in r²SCAN+rVV10. That rate is an upper bound, and the pressure can be several powers of ten off, so any etching, onset or end of growth there is unsure. Up to 400 °C the film is etched as TiCl4 in only some functionals (250 to 275 °C in rev-vdW-DF2; 250 to 275 °C in optB88-vdW; 300 to 375 °C in RPBE), so that may be their error. Up to 400 °C the film is etched as TiCl3 in only some functionals (400 °C in rev-vdW-DF2; 375 to 400 °C in optB88-vdW; 400 °C in RPBE), so that may be their error. Near or below the simulated amounts of C*, DFT's layers rebuild the face or react, so their saturation is unsure, and a real face may go on reacting."}, {"member": "SiH2Cl2", "note": "None up to 923 K in rev-vdW-DF2, r²SCAN+rVV10, optB88-vdW and RPBE. Any metal from the precursor by itself grows at this compound face's rates, though it would soon cover the face, so such growth may be false. The precursor's carbon has no sink in the model's main runs, so any that stays shuts the face, and limits the growth by assumption. A lack of deposition by the precursor alone, or a window's upper end, is therefore no sign that it's stable. In the other limit, if its carbon can also become graphite with no barrier, which may be too easy, the precursor alone first goes on depositing at 425 °C in rev-vdW-DF2. Only bare C atoms and chains become graphite, so any other fragments can jam the face, and delay that by over 100 K. TiCl3 leaves as fast as its vapour pressure in the model allows at 200 °C in r²SCAN+rVV10. That rate is an upper bound, and the pressure can be several powers of ten off, so any etching, onset or end of growth there is unsure. Up to 400 °C the film is etched as TiCl4 in only some functionals (350 to 375 °C in rev-vdW-DF2; 300 to 400 °C in optB88-vdW; 150 to 400 °C in RPBE), so that may be their error. Near or below the simulated amounts of C*, DFT's layers rebuild the face or react, so their saturation is unsure, and a real face may go on reacting."}, {"member": "SiH2I2", "note": "None up to 923 K in rev-vdW-DF2, r²SCAN+rVV10, optB88-vdW and RPBE. Any metal from the precursor by itself grows at this compound face's rates, though it would soon cover the face, so such growth may be false. The precursor's carbon has no sink in the model's main runs, so any that stays shuts the face, and limits the growth by assumption. A lack of deposition by the precursor alone, or a window's upper end, is therefore no sign that it's stable. In the other limit, if its carbon can also become graphite with no barrier, which may be too easy, the precursor alone first goes on depositing at 425 °C in rev-vdW-DF2. Only bare C atoms and chains become graphite, so any other fragments can jam the face, and delay that by over 100 K. TiCl3 leaves as fast as its vapour pressure in the model allows at 200 °C in r²SCAN+rVV10. That rate is an upper bound, and the pressure can be several powers of ten off, so any etching, onset or end of growth there is unsure. Up to 400 °C the film is etched as TiI4 (which is assumed to be as volatile as TiBr4) in only some functionals (300 to 350 °C in rev-vdW-DF2; 250 to 400 °C in optB88-vdW; 225 to 325 °C in RPBE), so that may be their error. Near or below the simulated amounts of C*, DFT's layers rebuild the face or react, so their saturation is unsure, and a real face may go on reacting."}, {"member": "SiH3CH3", "note": "None up to 923 K in rev-vdW-DF2, r²SCAN+rVV10, optB88-vdW and RPBE. The cycles already deposit from 548 K in RPBE (solid TiC), and only the favouring of that solid keeps this from counting. How much of it would form wasn't calculated. Any metal from the precursor by itself grows at this compound face's rates, though it would soon cover the face, so such growth may be false. The precursor's carbon has no sink in the model's main runs, so any that stays shuts the face, and limits the growth by assumption. A lack of deposition by the precursor alone, or a window's upper end, is therefore no sign that it's stable. In the other limit, if its carbon can also become graphite with no barrier, which may be too easy, the precursor alone first goes on depositing at 425 °C in rev-vdW-DF2. Only bare C atoms and chains become graphite, so any other fragments can jam the face, and delay that by over 100 K. TiCl3 leaves as fast as its vapour pressure in the model allows at 200 °C in r²SCAN+rVV10. That rate is an upper bound, and the pressure can be several powers of ten off, so any etching, onset or end of growth there is unsure. Near or below the simulated amounts of C*, DFT's layers rebuild the face or react, so their saturation is unsure, and a real face may go on reacting."}, {"member": "SiH3Cl", "note": "None up to 923 K in rev-vdW-DF2, r²SCAN+rVV10, optB88-vdW and RPBE. Any metal from the precursor by itself grows at this compound face's rates, though it would soon cover the face, so such growth may be false. The precursor's carbon has no sink in the model's main runs, so any that stays shuts the face, and limits the growth by assumption. A lack of deposition by the precursor alone, or a window's upper end, is therefore no sign that it's stable. In the other limit, if its carbon can also become graphite with no barrier, which may be too easy, the precursor alone first goes on depositing at 425 °C in rev-vdW-DF2. Only bare C atoms and chains become graphite, so any other fragments can jam the face, and delay that by over 100 K. TiCl3 leaves as fast as its vapour pressure in the model allows at 200 °C in r²SCAN+rVV10. That rate is an upper bound, and the pressure can be several powers of ten off, so any etching, onset or end of growth there is unsure. Near or below the simulated amounts of C*, DFT's layers rebuild the face or react, so their saturation is unsure, and a real face may go on reacting."}, {"member": "SiH3N(CH3)2", "note": "None up to 923 K in rev-vdW-DF2, r²SCAN+rVV10 and optB88-vdW. Any metal from the precursor by itself grows at this compound face's rates, though it would soon cover the face, so such growth may be false. The precursor's carbon has no sink in the model's main runs, so any that stays shuts the face, and limits the growth by assumption. A lack of deposition by the precursor alone, or a window's upper end, is therefore no sign that it's stable. In the other limit, if its carbon can also become graphite with no barrier, which may be too easy, the precursor alone first goes on depositing at 425 °C in rev-vdW-DF2. Only bare C atoms and chains become graphite, so any other fragments can jam the face, and delay that by over 100 K. TiCl3 leaves as fast as its vapour pressure in the model allows at 200 °C in r²SCAN+rVV10. That rate is an upper bound, and the pressure can be several powers of ten off, so any etching, onset or end of growth there is unsure. Near or below the simulated amounts of C*, DFT's layers rebuild the face or react, so their saturation is unsure, and a real face may go on reacting.", "RPBE": 448.0}, {"member": "SiH4", "note": "None up to 923 K in rev-vdW-DF2, r²SCAN+rVV10 and optB88-vdW. Any metal from the precursor by itself grows at this compound face's rates, though it would soon cover the face, so such growth may be false. The precursor's carbon has no sink in the model's main runs, so any that stays shuts the face, and limits the growth by assumption. A lack of deposition by the precursor alone, or a window's upper end, is therefore no sign that it's stable. In the other limit, if its carbon can also become graphite with no barrier, which may be too easy, the precursor alone first goes on depositing at 425 °C in rev-vdW-DF2. Only bare C atoms and chains become graphite, so any other fragments can jam the face, and delay that by over 100 K. TiCl3 leaves as fast as its vapour pressure in the model allows at 200 °C in r²SCAN+rVV10. That rate is an upper bound, and the pressure can be several powers of ten off, so any etching, onset or end of growth there is unsure. Near or below the simulated amounts of C*, DFT's layers rebuild the face or react, so their saturation is unsure, and a real face may go on reacting.", "RPBE": 448.0}, {"member": "SiH4 and then H2", "note": "None up to 923 K in rev-vdW-DF2, r²SCAN+rVV10 and optB88-vdW. Any metal from the precursor by itself grows at this compound face's rates, though it would soon cover the face, so such growth may be false. The precursor's carbon has no sink in the model's main runs, so any that stays shuts the face, and limits the growth by assumption. A lack of deposition by the precursor alone, or a window's upper end, is therefore no sign that it's stable. In the other limit, if its carbon can also become graphite with no barrier, which may be too easy, the precursor alone first goes on depositing at 425 °C in rev-vdW-DF2. Only bare C atoms and chains become graphite, so any other fragments can jam the face, and delay that by over 100 K. TiCl3 leaves as fast as its vapour pressure in the model allows at 200 °C in r²SCAN+rVV10. That rate is an upper bound, and the pressure can be several powers of ten off, so any etching, onset or end of growth there is unsure. Near or below the simulated amounts of C*, DFT's layers rebuild the face or react, so their saturation is unsure, and a real face may go on reacting.", "RPBE": 448.0}, {"member": "SiHCl3 and then H2", "note": "None up to 923 K in rev-vdW-DF2, r²SCAN+rVV10, optB88-vdW and RPBE. Any metal from the precursor by itself grows at this compound face's rates, though it would soon cover the face, so such growth may be false. The precursor's carbon has no sink in the model's main runs, so any that stays shuts the face, and limits the growth by assumption. A lack of deposition by the precursor alone, or a window's upper end, is therefore no sign that it's stable. In the other limit, if its carbon can also become graphite with no barrier, which may be too easy, the precursor alone first goes on depositing at 425 °C in rev-vdW-DF2. Only bare C atoms and chains become graphite, so any other fragments can jam the face, and delay that by over 100 K. TiCl3 leaves as fast as its vapour pressure in the model allows at 200 °C in r²SCAN+rVV10. That rate is an upper bound, and the pressure can be several powers of ten off, so any etching, onset or end of growth there is unsure. In rev-vdW-DF2 at 350 to 400 °C a dose converts or removes nearly all of the main solid in the one layer within reach, so with a deeper reach it might go on. Near or below the simulated amounts of C*, DFT's layers rebuild the face or react, so their saturation is unsure, and a real face may go on reacting."}]}, {"quantity": "the width of the film's window of self-limited growth up to 400 °C, in K (25 for each temperature in it)", "methods_and_checks": ["Our own mean-field simulations of thermal ALD on one face of the film, every 25 °C from 50 to 650 °C, with rate constants from plane-wave DFT: rev-vdW-DF2's structures and vibrations, and each functional's single points. Doses are 10 Pa of the precursor for 2 s and 100 Pa of each co-reactant for 10 s. optB88-vdW is close kin to rev-vdW-DF2, and RPBE has no dispersion, which can give a molecule a false barrier to landing. The model has only the film's own surface and buries free carbon only where a quantity says so, so it can miss the decomposition that ends a real window. It assumes that by-products never return, so that an uphill cycle can run, that a dose of Si or B limits itself, and that just one layer of a compound film can react in a cycle, and mixes freely. It also assumes that H and a co-reactant's own species don't crowd the precursor's, though in DFT's layers they do. Many windows rest on that, so a note gives rev-vdW-DF2's value with shared crowding where it differs. Each cycle has its own list of steps, whose choice can change a carbon-bearing precursor's growth hundreds of times, and decide whether there is any. A full layer can jam, since a step's products need their whole size in it, which can give a false lack of growth. Growth can be very sensitive to those sizes: making one residue 7% smaller cut one cycle's a hundredfold, and giving fragments that differ only in H their own sizes, in place of one, moved some onsets by over 200 K, in several functionals alike. Growth counts as the film's where it's near its composition, the precursor doesn't go on depositing with its residues, and no one foreign solid stays favoured, with over one atom a nm² of its foreign elements on the face, through all the doses (in unlimited growth, the precursor's) of the last cycle, or of most of the last ones where they swing. One usually is after some dose, so a real film may be impure. Growth doesn't count as self-limited where a longer dose of the precursor, or of a co-reactant with Al or Zn, was found to raise the deposit steeply, to several layers. All four functionals put every checked deposition from a halide, a carbonyl or RuO4 too far uphill, by about half of its enthalpy's mean size, so a lack of growth, or etching, may be false even where they agree. This model missed our pass mark against published processes (70% of each outcome right, and temperatures within 50 K, better than guessing their median and 75% in order). So did an earlier version, whose cases guided its changes. It ran at its own doses, on flat faces, and is fitted to no case, but wasn't built blind to any. Growth counted, self-limited or not, at any temperature that the paper tried, unless one foreign solid stayed favoured. The figures are rev-vdW-DF2's. Its new cases are too few for a pass. Of 6 processes that grew the metal, it grew it in 3, but all of those are just old cases with one more dose. In 6 that grew an oxide or a nitride, it grew no metal, but nothing else either. For 7 precursors, its temperatures of decomposition were a mean 219 K from the published ones (42% of the absolute temperature; +162 K with its sign), or 120 K (23%; +40 K) if their carbon can become graphite, against 85 K for guessing their median. Many of the published ones are only upper bounds, and one is disputed. On the old cases, which are no test of the changes, it grew the metal in 19 of the 24 that did (RPBE in 4, and rev-vdW-DF2 in 2 if every adsorbate crowds every other), and wrongly in 3 of the 11 that didn't. It was off by 78 K (16%; +58 K) in 18 lowest reported temperatures of growth, against 47 K for guessing, and by 267 K (50%; +255 K) in 8 of decomposition, or 126 K (24%; +37 K) with graphite, against 86 K. Temperatures outside 50 to 650 °C count as those ends, and without graphite 9 of the 15 precursors didn't decompose below 650 °C. Most of the processes that grew the metal burn the ligands of Ru, Rh or Ir, and none confirms the model's growth from a chloride, or of a silicide or an aluminide. The model also missed our pass mark on published processes for Co, Cu, Ni, Pt, W and four nitrides, with no silicide or aluminide among them. They were listed beforehand, but the model was then changed after runs on closely related cycles, and a few weren't calculated. In rev-vdW-DF2 it grew the metal in 13 of 15 that did (7 if every adsorbate crowds every other, and 4 in RPBE), though two of those were only a Cu precursor's own decomposition. The count stayed at 13 until more of nitrogen's steps were added, which made it 14, but that came after these results had been seen, so the gain is no test. It grew the metal in just 2 of 12 more that had been set aside as poorer tests. It grew a conducting nitride in 2 of 10 that did, and only from 450 °C. Of 28 that gave an oxide, another nitride or nothing, it wrongly grew the conductor in 11 (4 with that crowding), and nothing in 14. With O₂ or O₃ as the only co-reactant, all 12 processes of Co, Cu, Ni and W really gave oxides, but it gave the metal in 7. It was off by a mean 122 K (23% of the absolute temperature; +89 K with its sign) in 11 lowest reported temperatures of growth, most of all on the nitrides, against 79 K for guessing their median. In 11 temperatures of decomposition, many only bounds and none on Cu or Ni, it was off by 264 K (51%; +264 K), or 135 K (26%; +84 K) with graphite, against 66 K. Those figures count as 650 °C the 2 that didn't grow below that, and the 7 that didn't decompose (1 with graphite)."], "members": [{"member": "Si2Cl6 and then H2", "note": "Any metal from the precursor by itself grows at this compound face's rates, though it would soon cover the face, so such growth may be false. The precursor's carbon has no sink in the model's main runs, so any that stays shuts the face, and limits the growth by assumption. A lack of deposition by the precursor alone, or a window's upper end, is therefore no sign that it's stable. In the other limit, if its carbon can also become graphite with no barrier, which may be too easy, the precursor alone first goes on depositing at 425 °C in rev-vdW-DF2. Only bare C atoms and chains become graphite, so any other fragments can jam the face, and delay that by over 100 K. TiCl3 leaves as fast as its vapour pressure in the model allows at 200 °C in r²SCAN+rVV10. That rate is an upper bound, and the pressure can be several powers of ten off, so any etching, onset or end of growth there is unsure. Up to 400 °C the film is etched as TiCl3 in only some functionals (375 to 400 °C in rev-vdW-DF2; 375 to 400 °C in optB88-vdW), so that may be their error. Up to 400 °C the film is etched as TiCl4 in only some functionals (350 °C in optB88-vdW), so that may be their error. Near or below the simulated amounts of C*, DFT's layers rebuild the face or react, so their saturation is unsure, and a real face may go on reacting.", "rev-vdW-DF2": 0.0, "r²SCAN+rVV10": 0.0, "optB88-vdW": 0.0, "RPBE": 0.0}, {"member": "Si2H6", "note": "Any metal from the precursor by itself grows at this compound face's rates, though it would soon cover the face, so such growth may be false. The precursor's carbon has no sink in the model's main runs, so any that stays shuts the face, and limits the growth by assumption. A lack of deposition by the precursor alone, or a window's upper end, is therefore no sign that it's stable. In the other limit, if its carbon can also become graphite with no barrier, which may be too easy, the precursor alone first goes on depositing at 425 °C in rev-vdW-DF2. Only bare C atoms and chains become graphite, so any other fragments can jam the face, and delay that by over 100 K. TiCl3 leaves as fast as its vapour pressure in the model allows at 200 °C in r²SCAN+rVV10. That rate is an upper bound, and the pressure can be several powers of ten off, so any etching, onset or end of growth there is unsure. Near or below the simulated amounts of C*, DFT's layers rebuild the face or react, so their saturation is unsure, and a real face may go on reacting.", "rev-vdW-DF2": 0.0, "r²SCAN+rVV10": 0.0, "optB88-vdW": 0.0, "RPBE": 0.0}, {"member": "Si3H8", "note": "Any metal from the precursor by itself grows at this compound face's rates, though it would soon cover the face, so such growth may be false. The precursor's carbon has no sink in the model's main runs, so any that stays shuts the face, and limits the growth by assumption. A lack of deposition by the precursor alone, or a window's upper end, is therefore no sign that it's stable. In the other limit, if its carbon can also become graphite with no barrier, which may be too easy, the precursor alone first goes on depositing at 425 °C in rev-vdW-DF2. Only bare C atoms and chains become graphite, so any other fragments can jam the face, and delay that by over 100 K. TiCl3 leaves as fast as its vapour pressure in the model allows at 200 °C in r²SCAN+rVV10. That rate is an upper bound, and the pressure can be several powers of ten off, so any etching, onset or end of growth there is unsure. Near or below the simulated amounts of C*, DFT's layers rebuild the face or react, so their saturation is unsure, and a real face may go on reacting.", "rev-vdW-DF2": 0.0, "r²SCAN+rVV10": 0.0, "optB88-vdW": 0.0, "RPBE": 0.0}, {"member": "SiCl4 and then H2", "note": "Any metal from the precursor by itself grows at this compound face's rates, though it would soon cover the face, so such growth may be false. The precursor's carbon has no sink in the model's main runs, so any that stays shuts the face, and limits the growth by assumption. A lack of deposition by the precursor alone, or a window's upper end, is therefore no sign that it's stable. In the other limit, if its carbon can also become graphite with no barrier, which may be too easy, the precursor alone first goes on depositing at 425 °C in rev-vdW-DF2. Only bare C atoms and chains become graphite, so any other fragments can jam the face, and delay that by over 100 K. TiCl3 leaves as fast as its vapour pressure in the model allows at 200 °C in r²SCAN+rVV10. That rate is an upper bound, and the pressure can be several powers of ten off, so any etching, onset or end of growth there is unsure. Up to 400 °C the film is etched as TiCl4 in only some functionals (250 to 275 °C in rev-vdW-DF2; 250 to 275 °C in optB88-vdW; 300 to 375 °C in RPBE), so that may be their error. Up to 400 °C the film is etched as TiCl3 in only some functionals (400 °C in rev-vdW-DF2; 375 to 400 °C in optB88-vdW; 400 °C in RPBE), so that may be their error. Near or below the simulated amounts of C*, DFT's layers rebuild the face or react, so their saturation is unsure, and a real face may go on reacting.", "rev-vdW-DF2": 0.0, "r²SCAN+rVV10": 0.0, "optB88-vdW": 0.0, "RPBE": 0.0}, {"member": "SiH2Cl2", "note": "Any metal from the precursor by itself grows at this compound face's rates, though it would soon cover the face, so such growth may be false. The precursor's carbon has no sink in the model's main runs, so any that stays shuts the face, and limits the growth by assumption. A lack of deposition by the precursor alone, or a window's upper end, is therefore no sign that it's stable. In the other limit, if its carbon can also become graphite with no barrier, which may be too easy, the precursor alone first goes on depositing at 425 °C in rev-vdW-DF2. Only bare C atoms and chains become graphite, so any other fragments can jam the face, and delay that by over 100 K. TiCl3 leaves as fast as its vapour pressure in the model allows at 200 °C in r²SCAN+rVV10. That rate is an upper bound, and the pressure can be several powers of ten off, so any etching, onset or end of growth there is unsure. Up to 400 °C the film is etched as TiCl4 in only some functionals (350 to 375 °C in rev-vdW-DF2; 300 to 400 °C in optB88-vdW; 150 to 400 °C in RPBE), so that may be their error. Near or below the simulated amounts of C*, DFT's layers rebuild the face or react, so their saturation is unsure, and a real face may go on reacting.", "rev-vdW-DF2": 0.0, "r²SCAN+rVV10": 0.0, "optB88-vdW": 0.0, "RPBE": 0.0}, {"member": "SiH2I2", "note": "Any metal from the precursor by itself grows at this compound face's rates, though it would soon cover the face, so such growth may be false. The precursor's carbon has no sink in the model's main runs, so any that stays shuts the face, and limits the growth by assumption. A lack of deposition by the precursor alone, or a window's upper end, is therefore no sign that it's stable. In the other limit, if its carbon can also become graphite with no barrier, which may be too easy, the precursor alone first goes on depositing at 425 °C in rev-vdW-DF2. Only bare C atoms and chains become graphite, so any other fragments can jam the face, and delay that by over 100 K. TiCl3 leaves as fast as its vapour pressure in the model allows at 200 °C in r²SCAN+rVV10. That rate is an upper bound, and the pressure can be several powers of ten off, so any etching, onset or end of growth there is unsure. Up to 400 °C the film is etched as TiI4 (which is assumed to be as volatile as TiBr4) in only some functionals (300 to 350 °C in rev-vdW-DF2; 250 to 400 °C in optB88-vdW; 225 to 325 °C in RPBE), so that may be their error. Near or below the simulated amounts of C*, DFT's layers rebuild the face or react, so their saturation is unsure, and a real face may go on reacting.", "rev-vdW-DF2": 0.0, "r²SCAN+rVV10": 0.0, "optB88-vdW": 0.0, "RPBE": 0.0}, {"member": "SiH3CH3", "note": "Any metal from the precursor by itself grows at this compound face's rates, though it would soon cover the face, so such growth may be false. The precursor's carbon has no sink in the model's main runs, so any that stays shuts the face, and limits the growth by assumption. A lack of deposition by the precursor alone, or a window's upper end, is therefore no sign that it's stable. In the other limit, if its carbon can also become graphite with no barrier, which may be too easy, the precursor alone first goes on depositing at 425 °C in rev-vdW-DF2. Only bare C atoms and chains become graphite, so any other fragments can jam the face, and delay that by over 100 K. TiCl3 leaves as fast as its vapour pressure in the model allows at 200 °C in r²SCAN+rVV10. That rate is an upper bound, and the pressure can be several powers of ten off, so any etching, onset or end of growth there is unsure. Near or below the simulated amounts of C*, DFT's layers rebuild the face or react, so their saturation is unsure, and a real face may go on reacting.", "rev-vdW-DF2": 0.0, "r²SCAN+rVV10": 0.0, "optB88-vdW": 0.0, "RPBE": 0.0}, {"member": "SiH3Cl", "note": "Any metal from the precursor by itself grows at this compound face's rates, though it would soon cover the face, so such growth may be false. The precursor's carbon has no sink in the model's main runs, so any that stays shuts the face, and limits the growth by assumption. A lack of deposition by the precursor alone, or a window's upper end, is therefore no sign that it's stable. In the other limit, if its carbon can also become graphite with no barrier, which may be too easy, the precursor alone first goes on depositing at 425 °C in rev-vdW-DF2. Only bare C atoms and chains become graphite, so any other fragments can jam the face, and delay that by over 100 K. TiCl3 leaves as fast as its vapour pressure in the model allows at 200 °C in r²SCAN+rVV10. That rate is an upper bound, and the pressure can be several powers of ten off, so any etching, onset or end of growth there is unsure. Near or below the simulated amounts of C*, DFT's layers rebuild the face or react, so their saturation is unsure, and a real face may go on reacting.", "rev-vdW-DF2": 0.0, "r²SCAN+rVV10": 0.0, "optB88-vdW": 0.0, "RPBE": 0.0}, {"member": "SiH3N(CH3)2", "note": "Any metal from the precursor by itself grows at this compound face's rates, though it would soon cover the face, so such growth may be false. The precursor's carbon has no sink in the model's main runs, so any that stays shuts the face, and limits the growth by assumption. A lack of deposition by the precursor alone, or a window's upper end, is therefore no sign that it's stable. In the other limit, if its carbon can also become graphite with no barrier, which may be too easy, the precursor alone first goes on depositing at 425 °C in rev-vdW-DF2. Only bare C atoms and chains become graphite, so any other fragments can jam the face, and delay that by over 100 K. TiCl3 leaves as fast as its vapour pressure in the model allows at 200 °C in r²SCAN+rVV10. That rate is an upper bound, and the pressure can be several powers of ten off, so any etching, onset or end of growth there is unsure. Near or below the simulated amounts of C*, DFT's layers rebuild the face or react, so their saturation is unsure, and a real face may go on reacting.", "rev-vdW-DF2": 0.0, "r²SCAN+rVV10": 0.0, "optB88-vdW": 0.0}, {"member": "SiH4", "note": "Any metal from the precursor by itself grows at this compound face's rates, though it would soon cover the face, so such growth may be false. The precursor's carbon has no sink in the model's main runs, so any that stays shuts the face, and limits the growth by assumption. A lack of deposition by the precursor alone, or a window's upper end, is therefore no sign that it's stable. In the other limit, if its carbon can also become graphite with no barrier, which may be too easy, the precursor alone first goes on depositing at 425 °C in rev-vdW-DF2. Only bare C atoms and chains become graphite, so any other fragments can jam the face, and delay that by over 100 K. TiCl3 leaves as fast as its vapour pressure in the model allows at 200 °C in r²SCAN+rVV10. That rate is an upper bound, and the pressure can be several powers of ten off, so any etching, onset or end of growth there is unsure. Near or below the simulated amounts of C*, DFT's layers rebuild the face or react, so their saturation is unsure, and a real face may go on reacting.", "rev-vdW-DF2": 0.0, "r²SCAN+rVV10": 0.0, "optB88-vdW": 0.0}, {"member": "SiH4 and then H2", "note": "Any metal from the precursor by itself grows at this compound face's rates, though it would soon cover the face, so such growth may be false. The precursor's carbon has no sink in the model's main runs, so any that stays shuts the face, and limits the growth by assumption. A lack of deposition by the precursor alone, or a window's upper end, is therefore no sign that it's stable. In the other limit, if its carbon can also become graphite with no barrier, which may be too easy, the precursor alone first goes on depositing at 425 °C in rev-vdW-DF2. Only bare C atoms and chains become graphite, so any other fragments can jam the face, and delay that by over 100 K. TiCl3 leaves as fast as its vapour pressure in the model allows at 200 °C in r²SCAN+rVV10. That rate is an upper bound, and the pressure can be several powers of ten off, so any etching, onset or end of growth there is unsure. Near or below the simulated amounts of C*, DFT's layers rebuild the face or react, so their saturation is unsure, and a real face may go on reacting.", "rev-vdW-DF2": 0.0, "r²SCAN+rVV10": 0.0, "optB88-vdW": 0.0}, {"member": "SiHCl3 and then H2", "note": "Any metal from the precursor by itself grows at this compound face's rates, though it would soon cover the face, so such growth may be false. The precursor's carbon has no sink in the model's main runs, so any that stays shuts the face, and limits the growth by assumption. A lack of deposition by the precursor alone, or a window's upper end, is therefore no sign that it's stable. In the other limit, if its carbon can also become graphite with no barrier, which may be too easy, the precursor alone first goes on depositing at 425 °C in rev-vdW-DF2. Only bare C atoms and chains become graphite, so any other fragments can jam the face, and delay that by over 100 K. TiCl3 leaves as fast as its vapour pressure in the model allows at 200 °C in r²SCAN+rVV10. That rate is an upper bound, and the pressure can be several powers of ten off, so any etching, onset or end of growth there is unsure. In rev-vdW-DF2 at 350 to 400 °C a dose converts or removes nearly all of the main solid in the one layer within reach, so with a deeper reach it might go on. Near or below the simulated amounts of C*, DFT's layers rebuild the face or react, so their saturation is unsure, and a real face may go on reacting.", "rev-vdW-DF2": 0.0, "r²SCAN+rVV10": 0.0, "optB88-vdW": 0.0, "RPBE": 0.0}]}]}